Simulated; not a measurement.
{"material": "P6₃/mmc Zr(10-10) on I4₁/a SrAu₂O₄(100)", "family": "metals on semiconductors and insulators", "design": {"substrate": "SrAu2O4", "film": "Zr", "fit": 1}, "method": "One abrupt interface between two stoichiometric slabs in vacuum, at 0 K, with the film strained to the substrate. Indices are on the axes of each space group's standard setting. Each crystal was relaxed beforehand in r²SCAN+rVV10 in VASP. The learned potential PET-MAD ranked its faces and endings, and with D3 chose the arrangement, and but for magnetic metals and some other magnets set the film's thinning and inner displacements and each slab's far face, which DFT holds as they are. r²SCAN+rVV10 in our DFT code (PAW, 480 eV, dipole correction) relaxed up to 6 Å on each side of the interface, and the same atoms of each slab alone, for up to three pairs of endings. The values are those of the pair with the highest work of separation less the cost of its two cuts, which is the potential's less what the bare slabs gain in DFT. Band edges are those of the unstrained bulk crystals in HSE06, plus any spin–orbit shift from r²SCAN in VASP, lined up by the atoms' potentials in each slab's middle, and followed to the interface along any field there.", "check_against_measurements": {"summary": "The barriers were compared with published measurements on 249 pairs, whatever face was measured and with a pair's two barriers related by its measured gap, and were 0.45 eV off for electrons and 0.53 for holes (root mean square), with the largest misses on wide gaps. Their differences between two substrates under one metal beat predicting none, though for electrons only narrowly without the gaps of over 5 eV, but those between two metals on one substrate didn't: they were 0.44 eV off against 0.38, though 70% of those measured at 0.2 eV or more had the right sign. The works were compared with those of 62 pairs, mostly from liquid drops on ceramics or glass and then raised by 28% (the median by which the solid metals' calculated surface energies exceed their liquids' measured surface tensions), and were 0.76 J/m² too high on average, most of all on nitrides, SiC and diamond, and their differences were worse than predicting none (1.04 against 0.54 J/m²). The dipole is unchecked. Where two metals' barriers were calculated to differ by 0.65 eV or more, the measured difference was typically a third of that, so a ranking of metals is the calculation's, and may not hold in real contacts. The 25 electron barriers that were calculated at 0.6 eV or less, with 1.5 eV or more for holes, were 0.5 eV too low on average. About a fifth of the library was added after this comparison: most of its magnets, ordered alloys and semimetals, every crystal of over 24 atoms, and those with Pr, Nd or a noble gas. Eleven electron barriers with those metals, seven of them Cr's, were then 0.77 eV off, or 0.43 without Cr on BN, which was 2.2 eV too low. Three more were stopped unfinished.", "properties": {"electron barrier": {"bar": "missed, with an error in a change of substrate of 0.63 eV, against a bar of 0.40 and 1.31 for predicting no change", "least_change_taken_as_resolved": "0.65 eV"}, "hole barrier": {"bar": "missed, with an error in a change of substrate of 0.80 eV, against a bar of 0.40 and 1.71 for predicting no change", "least_change_taken_as_resolved": "0.8 eV"}}, "failed": {"a barrier's change between two metals on one substrate": "an error of 0.44 eV, against a bar of 0.40 and 0.38 for predicting no change", "work of separation": "an error in a change of 1.04 J/m², against a bar of 0.45 and 0.54 for predicting no change"}}, "known_limit": "Against measurements of liquid metals on crystals with a gap, this method's works of separation did worse than predicting no change. They are those of ideal, clean faces, and can be many times the measured ones, above all on diamond, SiC and nitrides. Our DFT code often warns that a k-mesh, which is shifted off Γ, lacks the crystal's symmetry. For 107 bulk crystals with that warning, the HSE06 gaps were within 0.1 eV of VASP's. Its effect on the slabs is untested.", "warnings": ["Nothing tests how far the two crystals would react in time, or whether this interface could be grown. Other faces, endings or oxygen contents can give very different values."], "caution": "Some of these results are doubtful; see the notes after them.", "substrate": {"formula": "SrAu2O4", "space_group": "I4_1/a", "lattice_lengths_A": [6.176, 6.176, 10.201], "face": "(100)", "cells_in_the_ending": 1, "outer_planes_before_relaxing": "AuO, O at 0.4 Å, O₂ at 0.8 Å, Sr₂Au₂ at 1.7 Å (the cut goes through a plane of Au₂O₂, and leaves it partly filled, with AuO)", "on_the_relaxed_bare_face": "each element's outermost atom lies at a depth of 0.0 Å for O, 0.3 Å for Au and 1.7 Å for Sr", "hse06_gap_eV": 3.13, "r2scan_rvv10_gap_without_spin_orbit_coupling_eV": 1.93, "spin_orbit_coupling_included": true, "bare_ionisation_energy_eV": 7.4, "bare_electron_affinity_eV": 4.27}, "film": {"formula": "Zr", "space_group": "P6_3/mmc", "lattice_lengths_A": [3.236, 3.236, 5.14], "face": "(10-10)", "cells_in_the_ending": 1, "outer_planes_before_relaxing": "Zr, Zr at 0.9 Å, Zr at 2.8 Å", "note": "The lattice lengths are the unstrained crystal's, and the bare levels the strained film's.", "bare_work_function_eV": 3.68}, "fit": "4 cells of Zr(10-10) on 1 of SrAu₂O₄(100), with [1-210] along [010], in 63.0 Å² and 124 atoms; the film is strained by −0.8% and −4.6% in the plane and +2.7% along its normal", "values": {"electron_barrier_eV": 0.38, "hole_barrier_eV": 2.74, "work_of_separation_J_per_m2": 7.75, "shortest_distance_across_A": 1.97, "interface_dipole_eV": -0.98}, "standard_errors": {"electron_barrier_eV": 0.1, "hole_barrier_eV": 0.1, "interface_dipole_eV": 0.1}, "definitions": {"electron_barrier_eV": "The substrate's conduction edge less the Fermi level.", "hole_barrier_eV": "The Fermi level less the substrate's valence edge.", "work_of_separation_J_per_m2": "The energy to part the interface into two relaxed slabs, with the film still strained.", "shortest_distance_across_A": "The shortest distance between an atom of the substrate and one of the film.", "interface_dipole_eV": "How far joining raises the film's levels against the substrate's, from where a common vacuum level puts them.", "standard_errors": "Rough allowances for tied endings, a field in a slab, charge in r²SCAN's bands or a semimetal's gap on the k-mesh. They aren't statistical, and leave out the method's own error."}, "search": ["the learned potential PET-MAD, with D3's dispersion, relaxed 32 placings, and has a work of separation of 7.19 J/m² for this one", "SrAu₂O₄ ends, before relaxing and in one cell of its face, in AuO, O at 0.4 Å, O₂ at 0.8 Å, Sr₂Au₂ at 1.7 Å (the cut goes through a plane of Au₂O₂, and leaves it partly filled, with AuO)", "Zr ends, before relaxing and in one cell of its face, in Zr, Zr at 0.9 Å, Zr at 2.8 Å"], "other_endings": [], "bonding": "shortest distance across 1.97 Å (Zr–O, the film's atom first); contacts within 1.17 times their covalent radii and 0.7 Å of both atoms' shortest: Zr–O 25.4 per nm² at 1.97–2.34 Å, Zr–Au 3.2 per nm² at 2.75–2.77 Å", "structure": {"cell_A": [[6.176, 0.0, 0.0], [0.0, 10.201, 0.0], [0.0, 0.0, 46.08]], "symbols": "O Au O O O Sr Sr Au Au O O O O Au Au O O O O Sr Sr Au Au O O O O Au Au O O O O Sr Sr Au Au O O O O Au Au O O O O Sr Sr Au Au O O O O Au Au O O O O Sr Sr Au Au O O O O Au Au O O O O Sr Sr Au Au O O O Au O Zr Zr Zr Zr Zr Zr Zr Zr Zr Zr Zr Zr Zr Zr Zr Zr Zr Zr Zr Zr Zr Zr Zr Zr Zr Zr Zr Zr Zr Zr Zr Zr Zr Zr Zr Zr Zr Zr Zr Zr", "substrate_atoms": 84, "positions_from_the_learned_potential_A": [[0.91, 8.0, 6.86], [6.03, 6.37, 7.09], [5.31, 4.56, 7.3], [4.33, 7.29, 7.51], [1.25, 0.52, 7.85], [6.11, 2.44, 8.46], [3.26, 5.22, 8.55], [1.55, 8.92, 8.5], [4.58, 8.95, 8.54], [4.75, 0.52, 9.43], [1.83, 7.11, 9.41], [1.0, 4.58, 9.8], [3.99, 3.06, 9.82], [3.02, 1.29, 10.02], [0.08, 6.35, 10.05], [5.34, 8.12, 10.29], [2.16, 9.7, 10.26], [1.28, 2.07, 10.65], [4.49, 5.6, 10.67], [3.09, 7.67, 11.59], [0.0, 0.02, 11.56], [4.64, 3.82, 11.57], [1.55, 3.82, 11.57], [1.75, 5.6, 12.5], [4.84, 2.05, 12.5], [4.01, 9.7, 12.92], [0.92, 8.15, 12.92], [0.0, 6.38, 13.12], [3.09, 1.28, 13.12], [2.17, 3.05, 13.33], [5.25, 4.6, 13.33], [4.43, 7.15, 13.75], [1.34, 0.5, 13.75], [0.0, 2.55, 14.67], [3.09, 5.1, 14.67], [1.54, 8.93, 14.67], [4.63, 8.93, 14.67], [4.84, 0.5, 15.59], [1.75, 7.15, 15.59], [0.92, 4.6, 16.01], [4.01, 3.05, 16.01], [3.09, 1.28, 16.21], [0.0, 6.38, 16.21], [5.25, 8.15, 16.42], [2.17, 9.7, 16.42], [1.34, 2.05, 16.83], [4.43, 5.6, 16.83], [3.09, 7.65, 17.76], [0.0, 0.0, 17.76], [4.63, 3.83, 17.76], [1.54, 3.83, 17.76], [1.75, 5.6, 18.68], [4.84, 2.05, 18.68], [4.01, 9.7, 19.1], [0.92, 8.15, 19.1], [0.0, 6.38, 19.3], [3.09, 1.28, 19.3], [2.17, 3.05, 19.5], [5.25, 4.6, 19.5], [4.43, 7.15, 19.95], [1.33, 0.51, 19.95], [6.17, 2.64, 20.84], [3.1, 5.01, 20.84], [1.55, 8.92, 20.83], [4.64, 8.94, 20.84], [4.82, 0.54, 21.7], [1.75, 7.12, 21.68], [0.87, 4.66, 22.12], [3.96, 2.98, 22.2], [3.07, 1.25, 22.4], [0.01, 6.41, 22.39], [5.28, 8.23, 22.66], [2.14, 9.64, 22.65], [1.35, 2.04, 23.0], [4.47, 5.63, 23.01], [3.13, 7.45, 23.64], [6.17, 0.25, 23.64], [4.2, 3.77, 24.24], [1.31, 4.15, 24.18], [5.89, 6.81, 26.54], [5.64, 1.01, 26.44], [3.93, 8.31, 25.88], [2.63, 1.67, 25.32], [0.85, 3.8, 27.44], [1.05, 6.81, 39.22], [5.68, 9.36, 38.13], [5.68, 6.81, 36.45], [4.14, 9.36, 35.32], [1.05, 6.81, 33.57], [5.68, 9.36, 32.47], [5.68, 6.77, 30.68], [4.14, 9.28, 29.53], [1.11, 6.9, 28.08], [5.62, 9.2, 26.75], [1.05, 1.71, 39.22], [5.68, 4.26, 38.13], [5.68, 1.71, 36.45], [4.14, 4.26, 35.32], [1.05, 1.71, 33.57], [5.68, 4.26, 32.47], [5.65, 1.74, 30.64], [4.12, 4.27, 29.47], [0.92, 1.71, 27.79], [5.81, 4.79, 26.12], [4.13, 6.81, 39.22], [2.59, 9.36, 38.13], [2.59, 6.81, 36.45], [1.05, 9.36, 35.32], [4.13, 6.81, 33.57], [2.59, 9.36, 32.47], [2.6, 6.79, 30.79], [1.05, 9.42, 29.65], [4.03, 6.79, 27.63], [2.54, 9.4, 26.8], [4.13, 1.71, 39.22], [2.59, 4.26, 38.13], [2.59, 1.71, 36.45], [1.05, 4.26, 35.32], [4.13, 1.71, 33.57], [2.59, 4.26, 32.47], [2.58, 1.73, 30.65], [1.08, 4.27, 29.56], [4.09, 1.62, 27.77], [2.74, 4.25, 26.59]], "relaxed_positions_A": [[0.91, 8.0, 6.86], [6.03, 6.37, 7.09], [5.31, 4.56, 7.3], [4.33, 7.29, 7.51], [1.25, 0.52, 7.85], [6.11, 2.44, 8.46], [3.26, 5.22, 8.55], [1.55, 8.92, 8.5], [4.58, 8.95, 8.54], [4.75, 0.52, 9.43], [1.83, 7.11, 9.41], [1.0, 4.58, 9.8], [3.99, 3.06, 9.82], [3.02, 1.29, 10.02], [0.08, 6.35, 10.05], [5.34, 8.12, 10.29], [2.16, 9.7, 10.26], [1.28, 2.07, 10.65], [4.49, 5.6, 10.67], [3.09, 7.67, 11.59], [0.0, 0.02, 11.56], [4.64, 3.82, 11.57], [1.55, 3.82, 11.57], [1.75, 5.6, 12.5], [4.84, 2.05, 12.5], [4.01, 9.7, 12.92], [0.92, 8.15, 12.92], [0.0, 6.38, 13.12], [3.09, 1.28, 13.12], [2.17, 3.05, 13.33], [5.25, 4.6, 13.33], [4.43, 7.15, 13.75], [1.34, 0.5, 13.75], [0.0, 2.55, 14.67], [3.09, 5.1, 14.67], [1.54, 8.93, 14.67], [4.63, 8.93, 14.67], [4.84, 0.5, 15.59], [1.75, 7.15, 15.59], [0.92, 4.6, 16.01], [4.01, 3.05, 16.01], [3.09, 1.28, 16.21], [0.0, 6.38, 16.21], [5.25, 8.15, 16.42], [2.17, 9.7, 16.42], [1.34, 2.05, 16.83], [4.43, 5.6, 16.83], [3.09, 7.65, 17.76], [0.0, 0.0, 17.76], [4.63, 3.83, 17.76], [1.54, 3.83, 17.76], [1.75, 5.6, 18.68], [4.84, 2.05, 18.68], [4.01, 9.7, 19.1], [0.92, 8.15, 19.1], [0.0, 6.38, 19.3], [3.09, 1.28, 19.3], [2.17, 3.05, 19.5], [5.25, 4.6, 19.5], [4.45, 7.13, 19.99], [1.34, 0.51, 19.93], [6.19, 2.66, 20.88], [3.1, 4.95, 20.86], [1.62, 8.92, 20.78], [4.7, 8.95, 20.8], [4.91, 0.57, 21.61], [1.89, 7.12, 21.6], [1.17, 4.77, 22.5], [4.12, 3.05, 22.46], [3.17, 1.3, 22.38], [0.27, 6.51, 22.6], [5.39, 8.25, 22.57], [2.29, 9.67, 22.53], [1.41, 2.03, 22.84], [5.05, 5.95, 23.95], [3.3, 7.65, 23.64], [6.27, 0.14, 23.51], [4.4, 3.12, 24.75], [1.31, 3.68, 24.37], [5.77, 7.21, 26.73], [4.33, 0.63, 27.63], [4.39, 9.24, 25.33], [1.4, 1.58, 26.02], [0.93, 5.02, 27.39], [1.21, 6.96, 39.47], [5.84, 9.51, 38.38], [5.84, 6.97, 36.7], [4.3, 9.52, 35.56], [1.21, 6.96, 33.81], [5.84, 9.51, 32.72], [5.83, 6.97, 30.92], [4.34, 9.69, 29.55], [1.32, 7.05, 28.06], [5.88, 9.35, 26.77], [1.21, 1.86, 39.47], [5.84, 4.41, 38.38], [5.84, 1.86, 36.7], [4.3, 4.42, 35.56], [1.21, 1.86, 33.81], [5.84, 4.41, 32.72], [5.85, 1.94, 30.81], [4.13, 4.32, 29.69], [-0.77, 2.42, 27.49], [5.74, 5.36, 25.7], [4.29, 6.96, 39.47], [2.76, 9.51, 38.38], [2.75, 6.97, 36.7], [1.21, 9.52, 35.56], [4.3, 6.96, 33.81], [2.75, 9.51, 32.72], [2.78, 6.97, 30.99], [1.26, 9.5, 29.82], [4.32, 6.97, 28.25], [2.88, 9.54, 26.64], [4.29, 1.86, 39.47], [2.76, 4.41, 38.38], [2.75, 1.86, 36.7], [1.21, 4.42, 35.56], [4.3, 1.86, 33.81], [2.75, 4.41, 32.72], [2.74, 1.88, 31.22], [1.09, 4.4, 29.55], [2.52, 1.8, 28.54], [2.72, 4.18, 26.79]], "largest_force_eV_per_A": 0.076}, "notes_on_the_results": {"warnings": ["The slab of SrAu₂O₄ carries a field, by which its levels are put 0.65 eV lower at the interface than in its middle. The values are less sure for that.", "Alone, the slab of SrAu₂O₄ has states deep in its gap, as a face that isn't fully reconstructed does. Its bare levels, the dipole and the work may therefore be far from a real surface's, and so may the line-up where the crystals hardly bond.", "The joined cell has rearranged, moving an atom of O in SrAu₂O₄ by 3.3 Å and an atom of Zr in Zr by 2.1 Å, and another search could end elsewhere.", "The crystals have begun to react or mix, and the values include that. These atoms have lost at least half of their shortest bonds to their own crystal, and are bonded to the other: 5 O of SrAu₂O₄ (from Au to Zr) and 3 Au of SrAu₂O₄ (from O to Zr)."]}, "run_times": ["structure search with the learned potential PET-MAD and D3 (124 atoms): 504 s on 16 vCPUs (AMD EPYC).", "r²SCAN+rVV10 potentials and edges of a bulk crystal in our DFT code (14 atoms): 7 s on 16 vCPUs (AMD EPYC).", "HSE06 band edges of a bulk crystal in our DFT code (14 atoms): 14 s on 16 vCPUs (AMD EPYC).", "r²SCAN+rVV10 relaxation of a slab in our DFT code, 4 runs (40 to 124 atoms): 218 to 3,867 s each on 16 vCPUs (Intel Xeon).", "r²SCAN+rVV10 single point of a slab in our DFT code, 3 runs (40 to 124 atoms): 89 to 593 s each on 16 vCPUs (Intel Xeon)."]}